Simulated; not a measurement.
{"material": "Fm-3m NiSi₂(111) on P2₁/c LaVO₄(001)", "family": "metals on semiconductors and insulators", "design": {"substrate": "LaVO4", "film": "NiSi2", "fit": 1}, "method": "One abrupt interface between two stoichiometric slabs in vacuum, at 0 K, with the film strained to the substrate. Indices are on the axes of each space group's standard setting. Each crystal was relaxed beforehand in r²SCAN+rVV10 in VASP. The learned potential PET-MAD ranked its faces and endings, and with D3 chose the arrangement, and but for magnetic metals and some other magnets set the film's thinning and inner displacements and each slab's far face, which DFT holds as they are. r²SCAN+rVV10 in our DFT code (PAW, 480 eV, dipole correction) relaxed up to 6 Å on each side of the interface, and the same atoms of each slab alone, for up to three pairs of endings. The values are those of the pair with the highest work of separation less the cost of its two cuts, which is the potential's less what the bare slabs gain in DFT. Band edges are those of the unstrained bulk crystals in HSE06, plus any spin–orbit shift from r²SCAN in VASP, lined up by the atoms' potentials in each slab's middle, and followed to the interface along any field there.", "check_against_measurements": {"summary": "The barriers were compared with published measurements on 249 pairs, whatever face was measured and with a pair's two barriers related by its measured gap, and were 0.45 eV off for electrons and 0.53 for holes (root mean square), with the largest misses on wide gaps. Their differences between two substrates under one metal beat predicting none, though for electrons only narrowly without the gaps of over 5 eV, but those between two metals on one substrate didn't: they were 0.44 eV off against 0.38, though 70% of those measured at 0.2 eV or more had the right sign. The works were compared with those of 62 pairs, mostly from liquid drops on ceramics or glass and then raised by 28% (the median by which the solid metals' calculated surface energies exceed their liquids' measured surface tensions), and were 0.76 J/m² too high on average, most of all on nitrides, SiC and diamond, and their differences were worse than predicting none (1.04 against 0.54 J/m²). The dipole is unchecked. Where two metals' barriers were calculated to differ by 0.65 eV or more, the measured difference was typically a third of that, so a ranking of metals is the calculation's, and may not hold in real contacts. The 25 electron barriers that were calculated at 0.6 eV or less, with 1.5 eV or more for holes, were 0.5 eV too low on average. About a fifth of the library was added after this comparison: most of its magnets, ordered alloys and semimetals, every crystal of over 24 atoms, and those with Pr, Nd or a noble gas. Eleven electron barriers with those metals, seven of them Cr's, were then 0.77 eV off, or 0.43 without Cr on BN, which was 2.2 eV too low. Three more were stopped unfinished.", "properties": {"electron barrier": {"bar": "missed, with an error in a change of substrate of 0.63 eV, against a bar of 0.40 and 1.31 for predicting no change", "least_change_taken_as_resolved": "0.65 eV"}, "hole barrier": {"bar": "missed, with an error in a change of substrate of 0.80 eV, against a bar of 0.40 and 1.71 for predicting no change", "least_change_taken_as_resolved": "0.8 eV"}}, "failed": {"a barrier's change between two metals on one substrate": "an error of 0.44 eV, against a bar of 0.40 and 0.38 for predicting no change", "work of separation": "an error in a change of 1.04 J/m², against a bar of 0.45 and 0.54 for predicting no change"}}, "known_limit": "Against measurements of liquid metals on crystals with a gap, this method's works of separation did worse than predicting no change. They are those of ideal, clean faces, and can be many times the measured ones, above all on diamond, SiC and nitrides.", "warnings": ["Nothing tests how far the two crystals would react in time, or whether this interface could be grown. Other faces, endings or oxygen contents can give very different values."], "substrate": {"formula": "LaVO4", "space_group": "P2_1/c", "lattice_lengths_A": [6.707, 7.258, 8.361], "face": "(001)", "cells_in_the_ending": 1, "outer_planes_before_relaxing": "O, O₂ at 0.7 Å, LaV at 1.3 Å, LaO₂ at 1.6 Å", "on_the_relaxed_bare_face": "each element's outermost atom lies at a depth of 0.0 Å for O, 1.0 Å for V and 1.4 Å for La", "hse06_gap_eV": 5.12, "r2scan_rvv10_gap_without_spin_orbit_coupling_eV": 3.9, "spin_orbit_coupling_included": true, "bare_ionisation_energy_eV": 8.5, "bare_electron_affinity_eV": 3.38}, "film": {"formula": "NiSi2", "space_group": "Fm-3m", "lattice_lengths_A": [5.375, 5.375, 5.375], "face": "(111)", "cells_in_the_ending": 1, "outer_planes_before_relaxing": "Si, Ni at 0.8 Å, Si at 1.6 Å", "on_the_relaxed_bare_face": "each element's outermost atom lies at a depth of 0.0 Å for Si and 0.7 Å for Ni", "note": "The lattice lengths are the unstrained crystal's, and the bare levels the strained film's.", "bare_work_function_eV": 4.6}, "fit": "4 cells of NiSi₂(111) on 1 of LaVO₄(001), with [1-21] along [100], in 48.7 Å² and 120 atoms; the film is strained by +1.9% and −4.5% in the plane and +1.2% along its normal", "values": {"electron_barrier_eV": 0.67, "hole_barrier_eV": 4.45, "work_of_separation_J_per_m2": 1.09, "shortest_distance_across_A": 1.68, "interface_dipole_eV": 0.54}, "standard_errors": {}, "definitions": {"electron_barrier_eV": "The substrate's conduction edge less the Fermi level.", "hole_barrier_eV": "The Fermi level less the substrate's valence edge.", "work_of_separation_J_per_m2": "The energy to part the interface into two relaxed slabs, with the film still strained.", "shortest_distance_across_A": "The shortest distance between an atom of the substrate and one of the film.", "interface_dipole_eV": "How far joining raises the film's levels against the substrate's, from where a common vacuum level puts them."}, "search": ["the learned potential PET-MAD, with D3's dispersion, relaxed 32 placings, and has a work of separation of 1.29 J/m² for this one", "LaVO₄ ends, before relaxing and in one cell of its face, in O, O₂ at 0.7 Å, LaV at 1.3 Å, LaO₂ at 1.6 Å", "NiSi₂ ends, before relaxing and in one cell of its face, in Si, Ni at 0.8 Å, Si at 1.6 Å"], "other_endings": [], "bonding": "shortest distance across 1.68 Å (Si–O, the film's atom first); contacts within 1.17 times their covalent radii and 0.7 Å of both atoms' shortest: Si–O 6.2 per nm² at 1.68–1.74 Å, Ni–V 2.1 per nm² at 3.15 Å, Si–La 2.1 per nm² at 3.36 Å, Ni–La 2.1 per nm² at 3.74 Å", "structure": {"cell_A": [[6.707, 0.0, 0.0], [0.0, 7.258, 0.0], [0.0, 0.0, 46.08]], "symbols": "O O O V La O O La V O O O O O O V La O O La V O O O O O O V La O O La V O O O O O O V La O O La V O O O O O O V La O O La V O O O O O O V La O O La V O O O Si Ni Si Si Ni Si Si Ni Si Si Ni Si Si Ni Si Si Ni Si Si Ni Si Si Ni Si Si Ni Si Si Ni Si Si Ni Si Si Ni Si Si Ni Si Si Ni Si Si Ni Si Si Ni Si", "substrate_atoms": 72, "positions_from_the_learned_potential_A": [[3.8, 4.62, 6.99], [1.44, 6.18, 7.66], [3.35, 1.46, 7.58], [2.48, 4.87, 8.02], [5.76, 4.83, 8.4], [5.64, 7.22, 8.44], [1.3, 3.58, 8.21], [1.19, 1.17, 8.75], [4.46, 1.19, 8.78], [3.42, 5.19, 9.44], [5.48, 2.53, 9.18], [3.44, 0.88, 10.12], [1.07, 6.58, 10.4], [5.73, 4.8, 10.93], [0.88, 2.12, 10.98], [6.68, 6.09, 11.58], [3.28, 6.14, 11.67], [3.14, 3.65, 11.91], [5.53, 0.03, 11.99], [5.34, 2.5, 12.07], [1.96, 2.45, 12.25], [1.05, 5.65, 12.8], [2.9, 1.13, 12.82], [0.87, 2.86, 13.48], [5.29, 4.4, 13.7], [3.26, 6.13, 14.36], [5.11, 1.61, 14.38], [4.22, 4.83, 14.94], [0.83, 4.77, 15.1], [0.66, 7.24, 15.25], [3.06, 3.61, 15.32], [2.89, 1.14, 15.47], [6.21, 1.2, 15.63], [5.31, 5.23, 16.18], [0.45, 2.5, 16.21], [5.13, 0.77, 16.87], [2.85, 6.49, 17.09], [0.82, 4.76, 17.75], [2.66, 2.02, 17.77], [1.77, 6.06, 18.33], [5.09, 6.12, 18.49], [4.92, 3.65, 18.63], [0.61, 0.02, 18.71], [0.44, 2.49, 18.86], [3.76, 2.43, 19.02], [2.86, 5.65, 19.57], [4.71, 1.13, 19.6], [2.68, 2.86, 20.26], [0.4, 4.4, 20.48], [5.08, 6.13, 21.14], [0.22, 1.61, 21.16], [6.03, 4.83, 21.71], [2.66, 4.78, 21.8], [2.46, 7.25, 22.0], [4.89, 3.61, 22.14], [4.7, 1.14, 22.25], [1.3, 1.2, 22.39], [0.44, 5.25, 22.94], [2.3, 2.49, 23.01], [0.16, 0.79, 23.59], [4.58, 6.29, 23.84], [2.44, 4.81, 24.73], [4.54, 1.7, 24.82], [3.41, 6.17, 25.07], [0.06, 6.14, 25.19], [6.58, 3.64, 25.29], [2.22, 0.11, 25.17], [2.15, 2.51, 25.46], [5.55, 2.49, 25.98], [4.41, 6.27, 26.55], [0.15, 1.19, 26.47], [4.04, 3.36, 26.65], [1.54, 6.62, 39.09], [6.06, 6.61, 38.31], [0.52, 1.17, 37.56], [6.05, 6.61, 36.02], [0.5, 1.17, 35.19], [1.67, 6.61, 34.41], [0.48, 1.17, 32.88], [1.66, 6.63, 32.12], [6.18, 6.62, 31.32], [1.63, 6.62, 29.75], [6.18, 6.6, 29.07], [0.52, 1.14, 28.15], [1.54, 2.99, 39.09], [6.06, 2.99, 38.31], [0.52, 4.8, 37.56], [6.05, 2.98, 36.02], [0.5, 4.8, 35.19], [1.67, 2.98, 34.41], [0.51, 4.79, 32.87], [1.66, 2.97, 32.09], [6.17, 2.97, 31.28], [1.62, 3.0, 29.71], [6.15, 2.97, 29.0], [0.69, 4.83, 28.15], [4.9, 1.17, 39.09], [2.71, 1.17, 38.31], [3.88, 2.98, 37.56], [2.69, 1.17, 36.02], [3.85, 2.98, 35.19], [5.02, 1.17, 34.41], [3.84, 2.98, 32.87], [5.0, 1.17, 32.09], [2.81, 1.17, 31.22], [4.98, 1.15, 29.7], [2.78, 1.17, 28.9], [3.95, 3.05, 28.3], [4.9, 4.8, 39.09], [2.71, 4.8, 38.31], [3.88, 6.61, 37.56], [2.69, 4.8, 36.02], [3.85, 6.61, 35.19], [5.02, 4.8, 34.41], [3.85, 6.62, 32.88], [5.03, 4.79, 32.12], [2.82, 4.8, 31.35], [5.03, 4.81, 29.76], [2.82, 4.83, 29.12], [4.01, 6.56, 28.18]], "relaxed_positions_A": [[3.8, 4.62, 6.99], [1.44, 6.18, 7.66], [3.35, 1.46, 7.58], [2.48, 4.87, 8.02], [5.76, 4.83, 8.4], [5.64, 7.22, 8.44], [1.3, 3.58, 8.21], [1.19, 1.17, 8.75], [4.46, 1.19, 8.78], [3.42, 5.19, 9.44], [5.48, 2.53, 9.18], [3.44, 0.88, 10.12], [1.07, 6.58, 10.4], [5.73, 4.8, 10.93], [0.88, 2.12, 10.98], [6.68, 6.09, 11.58], [3.28, 6.14, 11.67], [3.14, 3.65, 11.91], [5.53, 0.03, 11.99], [5.34, 2.5, 12.07], [1.96, 2.45, 12.25], [1.05, 5.65, 12.8], [2.9, 1.13, 12.82], [0.87, 2.86, 13.48], [5.29, 4.4, 13.7], [3.26, 6.13, 14.36], [5.11, 1.61, 14.38], [4.22, 4.83, 14.94], [0.83, 4.77, 15.1], [0.66, 7.24, 15.25], [3.06, 3.61, 15.32], [2.89, 1.14, 15.47], [6.21, 1.2, 15.63], [5.31, 5.23, 16.18], [0.45, 2.5, 16.21], [5.13, 0.77, 16.87], [2.85, 6.49, 17.09], [0.82, 4.76, 17.75], [2.66, 2.02, 17.77], [1.77, 6.06, 18.33], [5.09, 6.12, 18.49], [4.92, 3.65, 18.63], [0.61, 0.02, 18.71], [0.44, 2.49, 18.86], [3.76, 2.43, 19.02], [2.86, 5.65, 19.57], [4.71, 1.13, 19.6], [2.68, 2.86, 20.26], [0.4, 4.4, 20.48], [5.08, 6.13, 21.14], [0.22, 1.61, 21.16], [6.04, 4.83, 21.72], [2.67, 4.78, 21.86], [2.48, 7.25, 22.01], [4.89, 3.61, 22.13], [4.72, 1.13, 22.31], [1.32, 1.2, 22.39], [0.45, 5.26, 22.93], [2.3, 2.5, 22.99], [0.19, 0.78, 23.6], [4.63, 6.28, 23.82], [2.47, 4.81, 24.71], [4.55, 1.72, 24.79], [3.46, 6.18, 25.07], [0.11, 6.12, 25.19], [6.62, 3.64, 25.27], [2.25, 0.11, 25.21], [2.18, 2.51, 25.46], [5.56, 2.49, 25.96], [4.44, 6.27, 26.55], [0.14, 1.22, 26.48], [4.08, 3.36, 26.66], [1.43, 6.63, 39.11], [5.95, 6.63, 38.33], [0.41, 1.18, 37.58], [5.94, 6.62, 36.04], [0.39, 1.18, 35.21], [1.56, 6.62, 34.43], [0.44, 1.18, 32.9], [1.63, 6.64, 32.13], [6.15, 6.63, 31.33], [1.65, 6.64, 29.76], [6.2, 6.62, 29.08], [0.56, 1.15, 28.17], [1.43, 3.0, 39.11], [5.95, 3.0, 38.33], [0.41, 4.81, 37.58], [5.94, 2.99, 36.04], [0.39, 4.81, 35.21], [1.56, 2.99, 34.43], [0.47, 4.8, 32.88], [1.63, 2.98, 32.1], [6.14, 2.98, 31.29], [1.64, 2.99, 29.71], [6.18, 2.98, 29.01], [0.66, 4.83, 28.24], [4.78, 1.18, 39.11], [2.6, 1.18, 38.33], [3.77, 3.0, 37.58], [2.58, 1.18, 36.04], [3.74, 2.99, 35.21], [4.91, 1.18, 34.43], [3.81, 2.99, 32.89], [4.96, 1.18, 32.1], [2.78, 1.17, 31.22], [5.0, 1.16, 29.7], [2.8, 1.18, 28.9], [3.97, 3.05, 28.31], [4.78, 4.81, 39.11], [2.6, 4.81, 38.33], [3.77, 6.63, 37.58], [2.58, 4.81, 36.04], [3.74, 6.62, 35.21], [4.91, 4.81, 34.43], [3.81, 6.62, 32.9], [4.99, 4.8, 32.1], [2.78, 4.81, 31.34], [5.03, 4.82, 29.73], [2.82, 4.83, 29.1], [4.02, 6.58, 28.19]], "largest_force_eV_per_A": 0.032}, "run_times": ["structure search with the learned potential PET-MAD and D3 (120 atoms): 233 s on 16 vCPUs (Intel Xeon).", "r²SCAN+rVV10 potentials and edges of a bulk crystal in our DFT code (24 atoms): 20 s on 16 vCPUs (AMD EPYC).", "HSE06 band edges of a bulk crystal in our DFT code (24 atoms): 9 s on 60 vCPUs (AMD EPYC).", "r²SCAN+rVV10 relaxation of a slab in our DFT code, 3 runs (48 to 120 atoms): 44 to 296 s each on 16 vCPUs (AMD EPYC, Intel Xeon).", "r²SCAN+rVV10 single point of a slab in our DFT code, 3 runs (48 to 120 atoms): 35 to 388 s each on 16 vCPUs (AMD EPYC, Intel Xeon)."]}